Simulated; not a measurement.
{"material": "P4/nmm BaHfN₂(001) on R-3m Ba₃As₂O₈(0001)", "family": "junctions of semiconductors and insulators", "design": {"substrate": "Ba3As2O8", "film": "BaHfN2", "fit": 1}, "method": "One abrupt interface between two stoichiometric slabs in vacuum, at 0 K, with the film strained to the substrate. Indices are on the axes of each space group's standard setting. Each crystal was relaxed beforehand in r²SCAN+rVV10 in VASP. The learned potential PET-MAD ranked its faces and endings, and with D3 chose the arrangement, and but for magnetic metals and some other magnets set the film's thinning and inner displacements and each slab's far face, which DFT holds as they are. r²SCAN+rVV10 in our DFT code (PAW, 480 eV, dipole correction) relaxed up to 6 Å on each side of the interface, and the same atoms of each slab alone, for up to three pairs of endings. The values are those of the pair with the highest work of separation less the cost of its two cuts, which is the potential's less what the bare slabs gain in DFT. Band edges are those of the unstrained bulk crystals in HSE06, plus any spin–orbit shift from r²SCAN in VASP, lined up by the atoms' potentials in each slab's middle, and followed to the interface along any field there.", "check_against_measurements": {"summary": "The valence offsets were compared with published measurements on 103 pairs, whatever face was measured, and the conduction offsets on 40, many of them derived from measured gaps. They were 0.91 and 0.93 eV off (root mean square). Half of the valence offsets were within 0.38 eV, but 19 missed by over 1 eV, and the worst by 3.9 eV. Sorted afterwards, those with a face that is said to be made neutral by a partly filled plane, or with a warning of a field, did no better than predicting no change, and those with a gap of over 6 eV were about 1.2 eV off. The work and the dipole are unchecked. About a fifth of the library was added after this comparison: most of its magnets, ordered alloys and semimetals, every crystal of over 24 atoms, and those with Pr, Nd or a noble gas.", "properties": {"valence offset": {"bar": "missed, with a mean error in a change of 0.92 eV, against a bar of 0.35 and 1.76 for predicting no change", "least_change_taken_as_resolved": "0.95 eV"}, "conduction offset": {"bar": "missed, with a mean error in a change of 0.70 eV, against a bar of 0.35 and 1.42 for predicting no change", "least_change_taken_as_resolved": "0.95 eV"}}}, "known_limit": "Our DFT code often warns that a k-mesh, which is shifted off Γ, lacks the crystal's symmetry. For 107 bulk crystals with that warning, the HSE06 gaps were within 0.1 eV of VASP's. Its effect on the slabs is untested.", "warnings": ["Nothing tests how far the two crystals would react in time, or whether this interface could be grown. Other faces, endings or oxygen contents can give very different values."], "substrate": {"formula": "Ba3As2O8", "space_group": "R-3m", "lattice_lengths_A": [5.752, 5.752, 21.204], "face": "(0001)", "cells_in_the_ending": 1, "outer_planes_before_relaxing": "Ba, O₃ at 0.6 Å, As at 1.1 Å, BaO₂ at 2.7 Å", "on_the_relaxed_bare_face": "each element's outermost atom lies at a depth of 0.0 Å for Ba, 0.4 Å for O and 1.0 Å for As", "hse06_gap_eV": 6.27, "r2scan_rvv10_gap_without_spin_orbit_coupling_eV": 5.1, "spin_orbit_coupling_included": true, "bare_ionisation_energy_eV": 5.76, "bare_electron_affinity_eV": -0.51}, "film": {"formula": "BaHfN2", "space_group": "P4/nmm", "lattice_lengths_A": [4.123, 4.123, 8.356], "face": "(001)", "cells_in_the_ending": 1, "outer_planes_before_relaxing": "BaN, Hf at 2.2 Å, N₂ at 2.9 Å", "on_the_relaxed_bare_face": "each element's outermost atom lies at a depth of 0.0 Å for Ba, 0.3 Å for N and 2.2 Å for Hf", "note": "The lattice lengths are the unstrained crystal's, and the bare levels the strained film's.", "hse06_gap_eV": 2.14, "r2scan_rvv10_gap_without_spin_orbit_coupling_eV": 1.6, "spin_orbit_coupling_included": true, "bare_ionisation_energy_eV": 2.57, "bare_electron_affinity_eV": 0.43}, "fit": "5 cells of BaHfN₂(001) on 3 of Ba₃As₂O₈(0001), with [110] along [1-210], in 86.0 Å² and 237 atoms; the film is strained by +2.5% and −1.4% in the plane and −0.3% along its normal", "values": {"valence_offset_eV": 3.68, "conduction_offset_eV": -0.45, "work_of_separation_J_per_m2": 0.61, "shortest_distance_across_A": 2.83, "interface_dipole_eV": 0.49, "alignment": "straddling (type I), with the lower conduction edge in BaHfN₂ and the higher valence edge in BaHfN₂"}, "standard_errors": {}, "definitions": {"valence_offset_eV": "The film's valence edge less the substrate's.", "conduction_offset_eV": "The film's conduction edge less the substrate's.", "work_of_separation_J_per_m2": "The energy to part the interface into two relaxed slabs, with the film still strained.", "shortest_distance_across_A": "The shortest distance between an atom of the substrate and one of the film.", "interface_dipole_eV": "How far joining raises the film's levels against the substrate's, from where a common vacuum level puts them."}, "search": ["the learned potential PET-MAD, with D3's dispersion, relaxed 32 placings, and has a work of separation of 0.71 J/m² for this one", "Ba₃As₂O₈ ends, before relaxing and in one cell of its face, in Ba, O₃ at 0.6 Å, As at 1.1 Å, BaO₂ at 2.7 Å", "BaHfN₂ ends, before relaxing and in one cell of its face, in BaN, Hf at 2.2 Å, N₂ at 2.9 Å"], "other_endings": [], "bonding": "shortest distance across 2.83 Å (Ba–O, the film's atom first); contacts within 1.17 times their covalent radii and 0.7 Å of both atoms' shortest: Ba–O 8.1 per nm² at 2.83–3.13 Å, N–Ba 3.5 per nm² at 2.86–3.03 Å, Ba–Ba 5.8 per nm² at 3.32–3.53 Å, Ba–As 1.2 per nm² at 3.56 Å", "structure": {"cell_A": [[5.752, 0.0, 0.0], [-2.876, 14.944, 0.0], [0.0, 0.0, 57.6]], "symbols": "Ba O O O As O Ba O As O O O Ba Ba O O O As O Ba O As O O O Ba Ba O O O As O Ba O As O O O Ba Ba O O O As O Ba O As O O O Ba Ba O O O As O Ba O As O O O Ba Ba O O O As O Ba O As O O O Ba Ba O O O As O Ba O As O O O Ba Ba O O O As O Ba O As O O O Ba Ba O O O As O Ba O As O O O Ba Ba N Hf N N Hf N Ba Ba N Hf N N Hf N Ba Ba N Hf N N Hf N Ba Ba N Hf N N Hf N Ba Ba N Hf N N Hf N Ba Ba N Hf N N Hf N Ba Ba N Hf N N Hf N Ba Ba N Hf N N Hf N Ba Ba N Hf N N Hf N Ba Ba N Hf N N Hf N Ba Ba N Hf N N Hf N Ba Ba N Hf N N Hf N Ba Ba N Hf N N Hf N Ba Ba N Hf N N Hf N Ba Ba N Hf N N Hf N Ba", "substrate_atoms": 117, "positions_from_the_learned_potential_A": [[-2.87, 14.94, 6.62], [4.26, 2.44, 7.05], [1.51, 2.47, 7.05], [2.86, 0.08, 7.04], [2.88, 1.66, 7.64], [2.88, 14.94, 9.07], [0.0, 3.33, 9.13], [2.88, 1.65, 9.34], [-2.88, 14.94, 10.76], [1.49, 4.18, 11.32], [4.26, 4.18, 11.32], [-0.0, 1.6, 11.32], [2.88, 1.66, 11.89], [-0.0, 3.32, 13.54], [1.39, 0.8, 14.1], [4.36, 0.8, 14.1], [2.88, 3.38, 14.1], [5.75, 0.0, 14.68], [0.0, 3.32, 16.11], [2.88, 1.66, 16.25], [2.88, 4.98, 16.38], [-0.0, 3.32, 17.81], [4.36, 2.52, 18.39], [1.39, 2.52, 18.39], [0.0, 4.92, 18.39], [5.75, 0.0, 18.96], [2.88, 1.66, 20.6], [1.37, 4.13, 21.16], [4.35, 4.12, 21.21], [0.0, 1.73, 21.3], [-0.01, 3.35, 21.77], [3.05, 1.89, 23.27], [2.77, 14.84, 23.32], [0.06, 3.51, 23.46], [2.74, 1.68, 24.91], [1.3, 0.91, 25.26], [4.05, 0.82, 25.63], [2.75, 3.2, 25.69], [-0.23, 3.25, 25.92], [2.88, 4.98, 6.62], [1.38, 7.43, 7.05], [-1.37, 7.45, 7.05], [-0.01, 5.06, 7.04], [0.0, 6.64, 7.64], [2.88, 4.98, 9.07], [2.88, 8.31, 9.13], [-0.0, 6.63, 9.34], [2.88, 4.98, 10.76], [-1.39, 9.16, 11.32], [1.39, 9.16, 11.32], [2.88, 6.58, 11.32], [-0.0, 6.64, 11.89], [2.88, 8.3, 13.54], [4.26, 5.78, 14.1], [1.49, 5.78, 14.1], [0.0, 8.36, 14.1], [2.88, 4.98, 14.68], [2.88, 8.3, 16.11], [0.0, 6.64, 16.25], [-0.0, 9.96, 16.38], [2.88, 8.3, 17.81], [1.49, 7.5, 18.39], [4.26, 7.5, 18.39], [2.88, 9.91, 18.39], [2.88, 4.98, 18.96], [0.0, 6.64, 20.6], [-1.43, 9.08, 21.25], [1.55, 9.1, 21.16], [2.9, 6.69, 21.28], [2.91, 8.3, 21.78], [0.04, 6.78, 23.3], [2.79, 4.9, 23.37], [2.82, 8.4, 23.47], [-0.03, 6.62, 24.98], [4.28, 5.91, 25.54], [1.26, 5.7, 25.57], [0.03, 8.16, 25.72], [2.85, 8.29, 25.97], [0.0, 9.96, 6.62], [-1.5, 12.41, 7.05], [1.51, 12.43, 7.05], [2.86, 10.04, 7.04], [2.88, 11.62, 7.64], [0.0, 9.96, 9.07], [0.0, 13.29, 9.13], [2.88, 11.61, 9.34], [0.0, 9.96, 10.76], [1.49, 14.14, 11.32], [-1.49, 14.14, 11.32], [0.0, 11.57, 11.32], [2.88, 11.62, 11.89], [0.0, 13.28, 13.54], [1.39, 10.76, 14.1], [-1.39, 10.76, 14.1], [2.88, 13.34, 14.1], [0.0, 9.96, 14.68], [0.0, 13.28, 16.11], [2.88, 11.62, 16.25], [2.88, 14.94, 16.38], [0.0, 13.28, 17.81], [-1.39, 12.48, 18.39], [1.39, 12.48, 18.39], [0.0, 14.89, 18.39], [0.0, 9.96, 18.96], [2.88, 11.62, 20.6], [1.35, 14.07, 21.12], [-1.43, 14.07, 21.17], [-0.02, 11.67, 21.29], [-0.03, 13.3, 21.73], [2.74, 11.81, 23.28], [0.17, 9.82, 23.36], [0.0, 13.49, 23.41], [3.05, 11.63, 24.92], [1.73, 10.79, 25.63], [-1.27, 10.85, 25.3], [3.09, 13.16, 25.68], [0.28, 13.21, 25.85], [4.34, 4.15, 50.98], [4.34, 7.13, 50.66], [4.34, 7.14, 48.7], [2.9, 5.64, 47.99], [0.02, 5.64, 47.99], [4.34, 4.15, 47.29], [4.34, 4.15, 45.31], [4.34, 7.14, 45.1], [4.34, 4.15, 42.57], [4.34, 7.14, 42.35], [4.34, 7.14, 40.38], [2.9, 5.65, 39.67], [0.02, 5.65, 39.67], [4.34, 4.15, 38.96], [4.34, 4.15, 36.98], [4.34, 7.14, 36.77], [4.34, 4.15, 34.24], [4.34, 7.14, 34.03], [-1.33, 7.13, 32.05], [3.03, 5.63, 31.34], [0.15, 5.66, 31.33], [4.48, 4.14, 30.62], [4.57, 4.15, 28.65], [-0.91, 7.07, 28.39], [-1.41, 10.13, 50.98], [-1.41, 13.11, 50.66], [-1.41, 13.12, 48.7], [2.9, 11.62, 47.99], [0.02, 11.62, 47.99], [-1.41, 10.13, 47.29], [-1.41, 10.13, 45.31], [-1.41, 13.12, 45.1], [-1.41, 10.13, 42.57], [-1.41, 13.12, 42.35], [-1.41, 13.12, 40.38], [2.9, 11.62, 39.67], [0.02, 11.63, 39.67], [-1.41, 10.13, 38.96], [-1.41, 10.13, 36.98], [-1.41, 13.12, 36.77], [-1.41, 10.13, 34.24], [-1.41, 13.12, 34.03], [-1.51, 13.11, 32.05], [2.79, 11.63, 31.28], [-0.08, 11.61, 31.41], [-1.49, 10.1, 30.63], [-1.52, 10.01, 28.69], [-1.9, 13.25, 28.41], [1.47, 7.14, 50.98], [1.46, 10.12, 50.66], [1.46, 10.13, 48.7], [0.02, 8.63, 47.99], [2.9, 8.63, 47.99], [1.46, 7.14, 47.29], [1.46, 7.14, 45.31], [1.46, 10.13, 45.1], [1.46, 7.14, 42.57], [1.46, 10.13, 42.35], [1.46, 10.13, 40.38], [0.02, 8.64, 39.67], [2.9, 8.64, 39.67], [1.46, 7.14, 38.96], [1.46, 7.14, 36.98], [1.46, 10.13, 36.77], [1.46, 7.14, 34.24], [1.46, 10.13, 34.03], [1.43, 10.13, 32.05], [0.06, 8.62, 31.25], [2.94, 8.63, 31.52], [1.63, 7.17, 30.65], [1.74, 7.19, 28.7], [1.18, 10.29, 28.32], [1.47, 1.17, 50.98], [1.46, 4.15, 50.66], [1.46, 4.15, 48.7], [0.02, 2.66, 47.99], [2.9, 2.66, 47.99], [1.46, 1.16, 47.29], [1.46, 1.16, 45.31], [1.46, 4.16, 45.1], [1.46, 1.17, 42.57], [1.46, 4.15, 42.35], [1.46, 4.15, 40.38], [0.02, 2.66, 39.67], [2.9, 2.66, 39.67], [1.46, 1.16, 38.96], [1.46, 1.16, 36.98], [1.46, 4.16, 36.77], [1.46, 1.17, 34.24], [1.46, 4.15, 34.03], [1.54, 4.16, 32.04], [0.05, 2.66, 31.48], [2.94, 2.66, 31.25], [1.4, 1.18, 30.65], [1.39, 1.03, 28.72], [2.02, 4.51, 28.1], [1.47, 13.12, 50.98], [4.34, 1.16, 50.66], [4.34, 1.16, 48.7], [0.02, 14.61, 47.99], [2.9, 14.61, 47.99], [1.46, 13.12, 47.29], [1.46, 13.12, 45.31], [4.34, 1.17, 45.1], [1.46, 13.12, 42.57], [4.34, 1.16, 42.35], [4.34, 1.16, 40.38], [0.02, 14.61, 39.67], [2.9, 14.61, 39.67], [1.46, 13.12, 38.96], [1.46, 13.12, 36.98], [4.34, 1.17, 36.77], [1.46, 13.12, 34.24], [4.34, 1.16, 34.03], [4.31, 1.17, 32.05], [-0.07, 14.62, 31.44], [2.8, 14.6, 31.3], [1.28, 13.12, 30.66], [1.17, 13.13, 28.69], [4.09, 1.12, 28.39]], "relaxed_positions_A": [[-2.87, 14.94, 6.62], [4.26, 2.44, 7.05], [1.51, 2.47, 7.05], [2.86, 0.08, 7.04], [2.88, 1.66, 7.64], [2.88, 14.94, 9.07], [0.0, 3.33, 9.13], [2.88, 1.65, 9.34], [-2.88, 14.94, 10.76], [1.49, 4.18, 11.32], [4.26, 4.18, 11.32], [0.0, 1.6, 11.32], [2.88, 1.66, 11.89], [0.0, 3.32, 13.54], [1.39, 0.8, 14.1], [4.36, 0.8, 14.1], [2.88, 3.38, 14.1], [5.75, 0.0, 14.68], [0.0, 3.32, 16.11], [2.88, 1.66, 16.25], [2.88, 4.98, 16.38], [0.0, 3.32, 17.81], [4.36, 2.52, 18.39], [1.39, 2.52, 18.39], [0.0, 4.92, 18.39], [5.75, 0.0, 18.96], [2.88, 1.66, 20.6], [1.36, 4.14, 21.12], [4.35, 4.12, 21.16], [0.0, 1.73, 21.24], [-0.01, 3.35, 21.74], [3.04, 1.89, 23.2], [2.76, 14.85, 23.31], [0.05, 3.49, 23.42], [2.75, 1.69, 24.85], [1.31, 0.93, 25.2], [4.06, 0.84, 25.55], [2.77, 3.22, 25.6], [-0.23, 3.25, 25.94], [2.88, 4.98, 6.62], [1.38, 7.43, 7.05], [-1.37, 7.45, 7.05], [-0.01, 5.06, 7.04], [0.0, 6.64, 7.64], [2.88, 4.98, 9.07], [2.88, 8.31, 9.13], [-0.0, 6.63, 9.34], [2.88, 4.98, 10.76], [-1.39, 9.16, 11.32], [1.39, 9.16, 11.32], [2.88, 6.58, 11.32], [0.0, 6.64, 11.89], [2.88, 8.3, 13.54], [4.26, 5.78, 14.1], [1.49, 5.78, 14.1], [0.0, 8.36, 14.1], [2.88, 4.98, 14.68], [2.88, 8.3, 16.11], [0.0, 6.64, 16.25], [0.0, 9.96, 16.38], [2.88, 8.3, 17.81], [1.49, 7.5, 18.39], [4.26, 7.5, 18.39], [2.88, 9.91, 18.39], [2.88, 4.98, 18.96], [0.0, 6.64, 20.6], [-1.44, 9.08, 21.21], [1.55, 9.1, 21.12], [2.9, 6.7, 21.24], [2.91, 8.31, 21.76], [0.03, 6.77, 23.24], [2.78, 4.91, 23.37], [2.82, 8.4, 23.44], [-0.04, 6.63, 24.92], [4.26, 5.94, 25.48], [1.24, 5.68, 25.52], [0.04, 8.17, 25.65], [2.85, 8.32, 26.02], [0.0, 9.96, 6.62], [-1.5, 12.41, 7.05], [1.51, 12.43, 7.05], [2.86, 10.04, 7.04], [2.88, 11.62, 7.64], [0.0, 9.96, 9.07], [0.0, 13.29, 9.13], [2.88, 11.61, 9.34], [0.0, 9.96, 10.76], [1.49, 14.14, 11.32], [-1.49, 14.14, 11.32], [0.0, 11.57, 11.32], [2.88, 11.62, 11.89], [0.0, 13.28, 13.54], [1.39, 10.76, 14.1], [-1.39, 10.76, 14.1], [2.88, 13.34, 14.1], [0.0, 9.96, 14.68], [0.0, 13.28, 16.11], [2.88, 11.62, 16.25], [2.88, 14.94, 16.38], [0.0, 13.28, 17.81], [-1.39, 12.48, 18.39], [1.39, 12.48, 18.39], [0.0, 14.89, 18.39], [0.0, 9.96, 18.96], [2.88, 11.62, 20.6], [1.35, 14.07, 21.07], [-1.42, 14.07, 21.14], [-0.02, 11.67, 21.23], [-0.02, 13.3, 21.7], [2.76, 11.8, 23.21], [0.18, 9.83, 23.36], [0.04, 13.47, 23.38], [3.05, 11.64, 24.87], [1.73, 10.79, 25.55], [-1.26, 10.89, 25.26], [3.05, 13.18, 25.59], [0.29, 13.23, 25.87], [4.34, 4.12, 50.89], [4.34, 7.1, 50.57], [4.34, 7.11, 48.61], [2.9, 5.61, 47.9], [0.02, 5.61, 47.9], [4.34, 4.12, 47.2], [4.34, 4.12, 45.22], [4.34, 7.11, 45.01], [4.34, 4.12, 42.48], [4.34, 7.11, 42.27], [4.34, 7.11, 40.29], [2.9, 5.61, 39.58], [0.02, 5.61, 39.58], [4.34, 4.12, 38.87], [4.34, 4.12, 36.89], [4.34, 7.11, 36.68], [4.34, 4.12, 34.15], [4.34, 7.11, 33.94], [-1.34, 7.1, 31.97], [3.02, 5.61, 31.24], [0.14, 5.63, 31.23], [4.48, 4.11, 30.53], [4.57, 4.12, 28.56], [-0.91, 7.05, 28.35], [-1.41, 10.1, 50.89], [-1.41, 13.08, 50.57], [-1.41, 13.08, 48.61], [2.9, 11.59, 47.9], [0.02, 11.59, 47.9], [-1.41, 10.1, 47.2], [-1.42, 10.1, 45.22], [-1.42, 13.09, 45.01], [-1.41, 10.1, 42.48], [-1.42, 13.09, 42.27], [-1.42, 13.09, 40.29], [2.9, 11.59, 39.58], [0.02, 11.59, 39.58], [-1.42, 10.1, 38.87], [-1.42, 10.1, 36.89], [-1.42, 13.09, 36.68], [-1.41, 10.1, 34.15], [-1.42, 13.09, 33.94], [-1.51, 13.08, 31.97], [2.8, 11.6, 31.19], [-0.07, 11.58, 31.29], [-1.5, 10.06, 30.55], [-1.53, 9.95, 28.6], [-1.9, 13.24, 28.38], [1.47, 7.11, 50.89], [1.46, 10.09, 50.57], [1.46, 10.1, 48.61], [0.02, 8.6, 47.9], [2.9, 8.6, 47.9], [1.46, 7.11, 47.2], [1.46, 7.11, 45.22], [1.46, 10.1, 45.01], [1.46, 7.11, 42.48], [1.46, 10.1, 42.27], [1.46, 10.1, 40.29], [0.02, 8.6, 39.58], [2.9, 8.6, 39.58], [1.46, 7.11, 38.87], [1.46, 7.11, 36.89], [1.46, 10.1, 36.68], [1.46, 7.11, 34.15], [1.46, 10.1, 33.94], [1.42, 10.1, 31.97], [0.06, 8.6, 31.16], [2.93, 8.6, 31.44], [1.62, 7.14, 30.57], [1.75, 7.16, 28.6], [1.15, 10.29, 28.28], [1.47, 1.13, 50.89], [1.46, 4.11, 50.57], [1.46, 4.12, 48.61], [0.02, 2.62, 47.9], [2.9, 2.62, 47.9], [1.46, 1.13, 47.2], [1.46, 1.13, 45.22], [1.46, 4.12, 45.01], [1.46, 1.13, 42.48], [1.46, 4.12, 42.27], [1.46, 4.12, 40.29], [0.02, 2.62, 39.58], [2.9, 2.63, 39.58], [1.46, 1.13, 38.87], [1.46, 1.13, 36.89], [1.46, 4.12, 36.68], [1.46, 1.13, 34.15], [1.46, 4.12, 33.94], [1.54, 4.12, 31.95], [0.05, 2.63, 31.38], [2.94, 2.63, 31.17], [1.41, 1.14, 30.57], [1.4, 0.99, 28.64], [2.03, 4.52, 28.05], [1.47, 13.09, 50.89], [4.34, 1.12, 50.57], [4.34, 1.13, 48.61], [0.02, 14.58, 47.9], [2.9, 14.58, 47.9], [1.46, 13.08, 47.2], [1.46, 13.09, 45.22], [4.34, 1.13, 45.01], [1.46, 13.09, 42.48], [4.34, 1.13, 42.27], [4.34, 1.13, 40.29], [0.02, 14.58, 39.58], [2.9, 14.58, 39.58], [1.46, 13.09, 38.87], [1.46, 13.09, 36.89], [4.34, 1.13, 36.68], [1.46, 13.09, 34.15], [4.34, 1.13, 33.94], [4.31, 1.14, 31.97], [-0.06, 14.59, 31.35], [2.81, 14.56, 31.21], [1.29, 13.09, 30.58], [1.16, 13.11, 28.59], [4.1, 1.12, 28.37]], "largest_force_eV_per_A": 0.052}, "run_times": ["structure search with the learned potential PET-MAD and D3 (237 atoms): 827 s on 16 vCPUs (AMD EPYC).", "r²SCAN+rVV10 potentials and edges of a bulk crystal in our DFT code, 2 runs (8 to 13 atoms): 6 to 8 s each on 16 vCPUs (AMD EPYC).", "HSE06 band edges of a bulk crystal in our DFT code, 2 runs (8 to 13 atoms): 8 to 15 s each on 16 vCPUs (AMD EPYC, Intel Xeon).", "r²SCAN+rVV10 relaxation of a slab in our DFT code (237 atoms): 1,562 s on 60 vCPUs (AMD EPYC).", "r²SCAN+rVV10 single point of a slab in our DFT code, 3 runs (117 to 237 atoms): 51 to 957 s each on 16 vCPUs (AMD EPYC, Intel Xeon).", "r²SCAN+rVV10 relaxation of a slab in our DFT code, 2 runs (117 to 120 atoms): 179 to 698 s each on 16 vCPUs (AMD EPYC, Intel Xeon).", "r²SCAN+rVV10 relaxation of a slab in our DFT code, with no result as it stopped with an error, 2 runs: 414 to 424 s each on 16 vCPUs (AMD EPYC)."]}